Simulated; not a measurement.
{"series": "Adsorption of Zr(NMe2)4 on monoclinic ZrO₂(-111)", "what_changes": "how the surface is ended", "about": "These values are gathered from the members' own records, and the series may have further members that aren't given here. A pair of members is compared in the methods that have both. The methods disagree on it if two put it in opposite orders, each by more than any stated margin, and it's otherwise too close to tell if one is within that margin. Signs are counted likewise. A percentage is null where the mean size is within the margin. Agreement between methods doesn't show that they're right.", "quantities": [{"quantity": "adsorption energy, in eV", "methods_and_checks": ["Plane-wave PAW DFT, with one adsorbate in a periodic slab's cell. A learned potential proposed the poses, r²SCAN+rVV10 relaxed the best, and the other functionals took its lowest structure, which they relaxed again on metals and left as it was elsewhere, so another form may be lower in them. Each value is for the lowest structure found in which the adsorbate stays whole, counted from the clean slab and the free adsorbate, and is negative for binding. A member that reacted in every start, or in effect in its lowest structure, is missing. Reactions weren't searched for and no barrier was calculated, so a member with no remark on a lower product may be only metastable too. Members can also differ in their cell, as each one's coverage shows, and unlike surfaces in their slab's thickness and in how fully they're ended."], "members": [{"member": "bare monoclinic ZrO₂(-111)", "note": "0.8 per nm²; Zr bonded to the surface's O at 2.19 Å; the search also met a lower product of a reaction, at -3.98 eV in r²SCAN+rVV10; its class is unchecked against measurements", "r²SCAN+rVV10": -3.7, "rev-vdW-DF2": -3.07, "RPBE-D3": -2.98, "HSE06-D3": -3.96, "ωB97M-V": -4.07}, {"member": "fluorinated monoclinic ZrO₂(-111), with 18.0 F per nm²", "note": "0.8 per nm²; N bonded to the surface's Zr at 2.21 Å, with 2 Zr–O and 2 Zr–F bonds of the slab opened; counted from a metastable form of the clean slab; its class is unchecked against measurements", "r²SCAN+rVV10": -2.75, "rev-vdW-DF2": -2.2, "RPBE-D3": -2.08, "HSE06-D3": -2.66, "ωB97M-V": -2.81}, {"member": "hydroxylated monoclinic ZrO₂(-111), with 4.5 bridging OH per nm²", "note": "0.8 per nm²; Zr bonded to the surface's O at 2.19 Å, hydrogen-bonded, with 1 Zr–O bond of the slab opened; its class is unchecked against measurements", "r²SCAN+rVV10": -3.07, "rev-vdW-DF2": -2.44, "RPBE-D3": -2.48, "HSE06-D3": -3.25, "ωB97M-V": -3.32}], "agreement": {"margin": 0.05, "all methods": {"on_each_member's_sign": {"agree": 3, "disagree": 0}, "on_each_pair's_order": {"agree": 3, "disagree": 0}}, "rev-vdW-DF2 against r²SCAN+rVV10": {"on_each_member's_sign": {"agree": 3, "disagree": 0}, "on_each_pair's_order": {"agree": 3, "disagree": 0}, "mean_difference": 0.603, "mean_absolute_difference_as_percent_of_the_mean_size": 19.0, "mean_absolute_difference_in_changes_between_members_as_percent_of_their_mean_size": 8.4}, "RPBE-D3 against r²SCAN+rVV10": {"on_each_member's_sign": {"agree": 3, "disagree": 0}, "on_each_pair's_order": {"agree": 3, "disagree": 0}, "mean_difference": 0.66, "mean_absolute_difference_as_percent_of_the_mean_size": 20.8, "mean_absolute_difference_in_changes_between_members_as_percent_of_their_mean_size": 13.7}, "HSE06-D3 against r²SCAN+rVV10": {"on_each_member's_sign": {"agree": 3, "disagree": 0}, "on_each_pair's_order": {"agree": 3, "disagree": 0}, "mean_difference": -0.117, "mean_absolute_difference_as_percent_of_the_mean_size": 5.6, "mean_absolute_difference_in_changes_between_members_as_percent_of_their_mean_size": 36.8}, "ωB97M-V against r²SCAN+rVV10": {"on_each_member's_sign": {"agree": 3, "disagree": 0}, "on_each_pair's_order": {"agree": 3, "disagree": 0}, "mean_difference": -0.227, "mean_absolute_difference_as_percent_of_the_mean_size": 7.1, "mean_absolute_difference_in_changes_between_members_as_percent_of_their_mean_size": 32.6}}}]}